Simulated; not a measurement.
{"material": "Cmcm NiB(110) on I4₁/a CaMoO₄(001)", "family": "metals on semiconductors and insulators", "design": {"substrate": "CaMoO4", "film": "NiB", "fit": 1}, "method": "One abrupt interface between two stoichiometric slabs in vacuum, at 0 K, with the film strained to the substrate. Indices are on the axes of each space group's standard setting. Each crystal was relaxed beforehand in r²SCAN+rVV10 in VASP. The learned potential PET-MAD ranked its faces and endings, and with D3 chose the arrangement, and but for magnetic metals and some other magnets set the film's thinning and inner displacements and each slab's far face, which DFT holds as they are. r²SCAN+rVV10 in our DFT code (PAW, 480 eV, dipole correction) relaxed up to 6 Å on each side of the interface, and the same atoms of each slab alone, for up to three pairs of endings. The values are those of the pair with the highest work of separation less the cost of its two cuts, which is the potential's less what the bare slabs gain in DFT. Band edges are those of the unstrained bulk crystals in HSE06, plus any spin–orbit shift from r²SCAN in VASP, lined up by the atoms' potentials in each slab's middle, and followed to the interface along any field there.", "check_against_measurements": {"summary": "The barriers were compared with published measurements on 249 pairs, whatever face was measured and with a pair's two barriers related by its measured gap, and were 0.45 eV off for electrons and 0.53 for holes (root mean square), with the largest misses on wide gaps. Their differences between two substrates under one metal beat predicting none, though for electrons only narrowly without the gaps of over 5 eV, but those between two metals on one substrate didn't: they were 0.44 eV off against 0.38, though 70% of those measured at 0.2 eV or more had the right sign. The works were compared with those of 62 pairs, mostly from liquid drops on ceramics or glass and then raised by 28% (the median by which the solid metals' calculated surface energies exceed their liquids' measured surface tensions), and were 0.76 J/m² too high on average, most of all on nitrides, SiC and diamond, and their differences were worse than predicting none (1.04 against 0.54 J/m²). The dipole is unchecked. Where two metals' barriers were calculated to differ by 0.65 eV or more, the measured difference was typically a third of that, so a ranking of metals is the calculation's, and may not hold in real contacts. The 25 electron barriers that were calculated at 0.6 eV or less, with 1.5 eV or more for holes, were 0.5 eV too low on average. About a fifth of the library was added after this comparison: most of its magnets, ordered alloys and semimetals, every crystal of over 24 atoms, and those with Pr, Nd or a noble gas. Eleven electron barriers with those metals, seven of them Cr's, were then 0.77 eV off, or 0.43 without Cr on BN, which was 2.2 eV too low. Three more were stopped unfinished.", "properties": {"electron barrier": {"bar": "missed, with an error in a change of substrate of 0.63 eV, against a bar of 0.40 and 1.31 for predicting no change", "least_change_taken_as_resolved": "0.65 eV"}, "hole barrier": {"bar": "missed, with an error in a change of substrate of 0.80 eV, against a bar of 0.40 and 1.71 for predicting no change", "least_change_taken_as_resolved": "0.8 eV"}}, "failed": {"a barrier's change between two metals on one substrate": "an error of 0.44 eV, against a bar of 0.40 and 0.38 for predicting no change", "work of separation": "an error in a change of 1.04 J/m², against a bar of 0.45 and 0.54 for predicting no change"}}, "known_limit": "Against measurements of liquid metals on crystals with a gap, this method's works of separation did worse than predicting no change. They are those of ideal, clean faces, and can be many times the measured ones, above all on diamond, SiC and nitrides. Our DFT code often warns that a k-mesh, which is shifted off Γ, lacks the crystal's symmetry. For 107 bulk crystals with that warning, the HSE06 gaps were within 0.1 eV of VASP's. Its effect on the slabs is untested.", "warnings": ["Nothing tests how far the two crystals would react in time, or whether this interface could be grown. Other faces, endings or oxygen contents can give very different values."], "substrate": {"formula": "CaMoO4", "space_group": "I4_1/a", "lattice_lengths_A": [5.209, 5.209, 11.305], "face": "(001)", "cells_in_the_ending": 1, "outer_planes_before_relaxing": "O₂, CaMo at 1.0 Å, O₂ at 1.9 Å, O₂ at 2.8 Å", "on_the_relaxed_bare_face": "each element's outermost atom lies at a depth of 0.0 Å for O, 1.0 Å for Mo and 1.0 Å for Ca", "hse06_gap_eV": 4.82, "r2scan_rvv10_gap_without_spin_orbit_coupling_eV": 3.75, "spin_orbit_coupling_included": true, "bare_ionisation_energy_eV": 8.49, "bare_electron_affinity_eV": 3.67}, "film": {"formula": "NiB", "space_group": "Cmcm", "lattice_lengths_A": [2.908, 7.304, 2.959], "face": "(110)", "cells_in_the_ending": 1, "outer_planes_before_relaxing": "Ni, B at 0.8 Å, B at 1.1 Å, Ni at 1.9 Å", "on_the_relaxed_bare_face": "each element's outermost atom lies at a depth of 0.0 Å for Ni and 0.6 Å for B", "note": "The lattice lengths are the unstrained crystal's, and the bare levels the strained film's.", "bare_work_function_eV": 4.72}, "fit": "7 cells of NiB(110) on 3 of CaMoO₄(001), with [1-14] along [110], in 81.4 Å² and 238 atoms; the film is strained by +4.4% and −4.2% in the plane and +0.5% along its normal", "values": {"electron_barrier_eV": 0.66, "hole_barrier_eV": 4.16, "work_of_separation_J_per_m2": 0.79, "shortest_distance_across_A": 1.95, "interface_dipole_eV": 0.39}, "standard_errors": {}, "definitions": {"electron_barrier_eV": "The substrate's conduction edge less the Fermi level.", "hole_barrier_eV": "The Fermi level less the substrate's valence edge.", "work_of_separation_J_per_m2": "The energy to part the interface into two relaxed slabs, with the film still strained.", "shortest_distance_across_A": "The shortest distance between an atom of the substrate and one of the film.", "interface_dipole_eV": "How far joining raises the film's levels against the substrate's, from where a common vacuum level puts them."}, "search": ["the learned potential PET-MAD, with D3's dispersion, relaxed 32 placings, and has a work of separation of 0.95 J/m² for this one", "CaMoO₄ ends, before relaxing and in one cell of its face, in O₂, CaMo at 1.0 Å, O₂ at 1.9 Å, O₂ at 2.8 Å", "NiB ends, before relaxing and in one cell of its face, in Ni, B at 0.8 Å, B at 1.1 Å, Ni at 1.9 Å"], "other_endings": [], "bonding": "shortest distance across 1.95 Å (Ni–O, the film's atom first); contacts within 1.17 times their covalent radii and 0.7 Å of both atoms' shortest: Ni–O 7.4 per nm² at 1.95–2.06 Å, Ni–Ca 1.2 per nm² at 2.93 Å", "structure": {"cell_A": [[5.209, 5.209, 0.0], [-10.418, 5.209, 0.0], [0.0, 0.0, 43.2]], "symbols": "O O Ca Mo O O O O Ca Mo O O O O Ca Mo O O O O Ca Mo O O O O Ca Mo O O O O Ca Mo O O O O Ca Mo O O O O Ca Mo O O O O Ca Mo O O O O Ca Mo O O O O Ca Mo O O O O Ca Mo O O O O Ca Mo O O O O Ca Mo O O O O Ca Mo O O O O Ca Mo O O O O Ca Mo O O O O Ca Mo O O O O Ca Mo O O O O Ca Mo O O O O Ca Mo O O Ni B B Ni Ni B B Ni Ni B B Ni Ni B B Ni Ni B B Ni Ni B B Ni Ni B B Ni Ni B B Ni Ni B B Ni Ni B B Ni Ni B B Ni Ni B B Ni Ni B B Ni Ni B B Ni Ni B B Ni Ni B B Ni Ni B B Ni Ni B B Ni Ni B B Ni Ni B B Ni Ni B B Ni Ni B B Ni Ni B B Ni Ni B B Ni Ni B B Ni Ni B B Ni Ni B B Ni Ni B B Ni", "substrate_atoms": 126, "positions_from_the_learned_potential_A": [[-4.33, 9.27, 6.51], [-0.88, 6.37, 6.51], [-2.61, 7.81, 7.54], [-5.21, 5.21, 7.49], [-6.5, 4.32, 8.39], [-3.93, 6.1, 8.39], [-3.95, 8.66, 9.33], [-1.25, 6.97, 9.33], [-2.61, 5.21, 10.26], [-5.21, 7.81, 10.27], [-6.01, 3.85, 11.24], [-4.41, 6.57, 11.24], [-1.81, 6.55, 12.15], [-3.4, 9.08, 12.15], [-5.21, 5.21, 13.12], [-2.6, 7.81, 13.12], [-3.87, 7.01, 14.09], [-6.55, 3.4, 14.09], [-1.34, 6.01, 14.98], [-3.87, 9.62, 14.98], [-5.21, 7.81, 15.94], [-2.6, 5.21, 15.94], [-3.4, 6.47, 16.91], [-7.01, 3.95, 16.91], [-4.41, 9.16, 17.8], [-0.8, 6.47, 17.8], [-2.6, 7.81, 18.77], [-5.21, 5.21, 18.77], [-6.47, 4.41, 19.74], [-3.95, 6.01, 19.74], [-3.94, 8.63, 20.68], [-1.19, 6.99, 20.67], [-2.6, 5.21, 21.56], [-5.19, 7.81, 21.62], [-6.18, 3.83, 22.6], [-4.33, 6.59, 22.61], [-1.54, 6.58, 23.39], [-3.51, 9.1, 23.55], [-5.05, 5.42, 24.46], [-2.33, 7.96, 24.26], [-3.22, 6.93, 25.44], [-6.46, 3.76, 25.28], [0.88, 4.06, 6.51], [-6.09, 6.37, 6.51], [2.6, 2.6, 7.54], [-0.0, 0.0, 7.49], [3.92, 4.32, 8.39], [-9.14, 6.1, 8.39], [1.26, 3.45, 9.33], [-6.46, 6.97, 9.33], [-7.82, 5.21, 10.26], [-0.0, 2.6, 10.27], [-6.01, 9.06, 11.24], [0.8, 1.36, 11.24], [-7.01, 6.55, 12.15], [1.81, 3.87, 12.15], [0.0, 0.0, 13.12], [2.6, 2.6, 13.12], [1.34, 1.81, 14.09], [-6.55, 8.61, 14.09], [-6.55, 6.01, 14.98], [1.34, 4.41, 14.98], [0.0, 2.6, 15.94], [-7.81, 5.21, 15.94], [-8.61, 6.47, 16.91], [3.4, 3.95, 16.91], [0.8, 3.95, 17.8], [-6.01, 6.47, 17.8], [2.6, 2.6, 18.77], [0.0, 0.0, 18.77], [3.95, 4.41, 19.74], [-9.16, 6.01, 19.74], [1.25, 3.41, 20.68], [-6.45, 7.01, 20.68], [-7.82, 5.22, 21.56], [-0.02, 2.6, 21.62], [-6.06, 9.02, 22.62], [0.85, 1.4, 22.61], [-7.03, 6.43, 23.51], [1.84, 4.0, 23.53], [-5.21, 10.41, 24.39], [-7.81, 7.81, 24.34], [1.25, 2.02, 25.35], [-6.46, 8.36, 25.38], [-4.33, 4.06, 6.51], [-0.88, 1.16, 6.51], [-2.61, 2.6, 7.54], [-0.0, 5.21, 7.49], [-1.29, 4.32, 8.39], [1.28, 6.1, 8.39], [-3.95, 3.45, 9.33], [-1.25, 1.76, 9.33], [2.6, 5.21, 10.26], [-0.0, 7.81, 10.27], [-0.8, 3.85, 11.24], [0.8, 6.57, 11.24], [-1.81, 1.34, 12.15], [-3.4, 3.87, 12.15], [0.0, 5.21, 13.12], [-2.6, 2.6, 13.12], [1.34, 7.01, 14.09], [-1.34, 3.4, 14.09], [-1.34, 0.8, 14.98], [-3.87, 4.41, 14.98], [-5.21, 2.6, 15.94], [2.6, 5.21, 15.94], [1.81, 6.47, 16.91], [-1.81, 3.95, 16.91], [-4.41, 3.95, 17.8], [-0.8, 1.26, 17.8], [-2.6, 2.6, 18.77], [0.0, 5.21, 18.77], [-1.26, 4.41, 19.74], [1.26, 6.01, 19.74], [-4.01, 3.43, 20.68], [-1.26, 1.79, 20.67], [2.6, 5.19, 21.55], [-5.21, 2.61, 21.68], [-0.87, 3.83, 22.6], [0.97, 6.6, 22.6], [-1.71, 1.29, 23.5], [-3.66, 3.84, 23.39], [-0.14, 5.01, 24.48], [-2.86, 2.45, 24.23], [1.29, 6.69, 25.31], [-1.88, 3.45, 25.35], [-7.87, 6.18, 36.69], [-6.01, 5.85, 36.14], [1.93, 2.68, 35.99], [-6.57, 7.49, 35.02], [-8.82, 6.38, 34.2], [-6.96, 6.02, 33.46], [-5.69, 7.31, 33.12], [-7.56, 7.71, 32.34], [-6.07, 5.84, 31.56], [-7.94, 6.23, 30.77], [-6.68, 7.54, 30.43], [1.87, 2.7, 29.71], [-7.03, 6.06, 28.87], [-8.87, 6.42, 28.06], [-7.62, 7.74, 27.87], [-5.82, 7.44, 27.06], [-1.17, 1.71, 36.69], [0.69, 1.38, 36.14], [-1.79, 3.42, 35.99], [0.13, 3.02, 35.02], [-2.12, 1.92, 34.2], [-0.26, 1.56, 33.46], [1.0, 2.85, 33.12], [-0.87, 3.25, 32.34], [0.63, 1.39, 31.57], [-1.25, 1.78, 30.79], [0.01, 3.09, 30.44], [-1.86, 3.46, 29.68], [-0.36, 1.64, 28.93], [-2.19, 1.98, 28.01], [-0.88, 3.28, 27.84], [0.95, 2.87, 27.13], [-4.89, 2.46, 36.69], [-3.03, 2.13, 36.14], [-5.51, 4.17, 35.99], [-3.59, 3.77, 35.02], [-0.63, 7.87, 34.2], [-3.98, 2.3, 33.46], [-2.72, 3.59, 33.12], [-4.59, 3.99, 32.34], [-3.1, 2.14, 31.56], [-4.97, 2.52, 30.76], [-3.72, 3.82, 30.42], [-5.58, 4.17, 29.64], [-4.08, 2.38, 28.84], [-0.72, 7.91, 27.97], [-4.62, 4.02, 27.72], [-2.71, 3.7, 27.12], [-3.4, 8.41, 36.69], [-1.55, 8.08, 36.14], [-9.23, 4.91, 35.99], [-7.31, 4.51, 35.02], [-4.35, 8.62, 34.2], [-2.5, 8.26, 33.46], [-6.44, 4.34, 33.12], [-8.31, 4.74, 32.34], [-1.61, 8.08, 31.56], [-3.48, 8.47, 30.77], [-7.42, 4.55, 30.42], [-9.29, 4.95, 29.71], [-2.6, 8.3, 28.85], [-4.4, 8.67, 27.89], [-8.36, 4.75, 27.73], [-6.5, 4.41, 27.11], [3.29, 3.95, 36.69], [-5.27, 8.82, 36.14], [2.68, 5.66, 35.99], [4.6, 5.26, 35.02], [2.35, 4.15, 34.2], [-6.22, 9.0, 33.46], [-10.16, 5.08, 33.12], [3.6, 5.48, 32.34], [-5.33, 8.84, 31.57], [3.22, 4.02, 30.78], [4.47, 5.31, 30.43], [2.61, 5.71, 29.66], [-6.33, 9.04, 28.9], [2.28, 4.22, 27.89], [3.51, 5.52, 27.71], [-10.24, 5.19, 27.31], [-0.43, 4.69, 36.69], [1.43, 4.36, 36.14], [-1.04, 6.4, 35.99], [0.88, 6.0, 35.02], [-1.37, 4.89, 34.2], [0.48, 4.53, 33.46], [1.75, 5.83, 33.12], [-0.12, 6.22, 32.34], [1.37, 4.38, 31.56], [-0.5, 4.76, 30.76], [0.76, 6.05, 30.41], [-1.12, 6.43, 29.65], [0.41, 4.59, 28.84], [-1.44, 4.97, 27.97], [-0.23, 6.25, 27.7], [1.65, 5.93, 27.09], [-4.15, 5.44, 36.69], [-2.29, 5.1, 36.14], [-4.77, 7.14, 35.99], [-2.84, 6.75, 35.02], [-5.09, 5.64, 34.2], [-3.24, 5.28, 33.46], [-1.97, 6.57, 33.12], [-3.84, 6.97, 32.34], [-2.35, 5.12, 31.56], [-4.23, 5.5, 30.76], [-2.96, 6.79, 30.43], [-4.83, 7.19, 29.71], [-3.37, 5.32, 28.86], [-5.16, 5.71, 27.83], [-3.98, 7.0, 27.81], [-2.12, 6.6, 27.09]], "relaxed_positions_A": [[-4.33, 9.27, 6.51], [-0.88, 6.37, 6.51], [-2.61, 7.81, 7.54], [-5.21, 5.21, 7.49], [-6.5, 4.32, 8.39], [-3.93, 6.1, 8.39], [-3.95, 8.66, 9.33], [-1.25, 6.97, 9.33], [-2.61, 5.21, 10.26], [-5.21, 7.81, 10.27], [-6.01, 3.85, 11.24], [-4.41, 6.57, 11.24], [-1.81, 6.55, 12.15], [-3.4, 9.08, 12.15], [-5.21, 5.21, 13.12], [-2.6, 7.81, 13.12], [-3.87, 7.01, 14.09], [-6.55, 3.4, 14.09], [-1.34, 6.01, 14.98], [-3.87, 9.62, 14.98], [-5.21, 7.81, 15.94], [-2.6, 5.21, 15.94], [-3.4, 6.47, 16.91], [-7.01, 3.95, 16.91], [-4.41, 9.16, 17.8], [-0.8, 6.47, 17.8], [-2.6, 7.81, 18.77], [-5.21, 5.21, 18.77], [-6.47, 4.41, 19.74], [-3.95, 6.01, 19.74], [-3.96, 8.63, 20.63], [-1.19, 7.0, 20.63], [-2.61, 5.21, 21.6], [-5.19, 7.81, 21.61], [-6.18, 3.84, 22.56], [-4.34, 6.57, 22.56], [-1.52, 6.6, 23.32], [-3.53, 9.1, 23.46], [-5.04, 5.44, 24.46], [-2.32, 7.99, 24.21], [-3.18, 6.94, 25.38], [-6.5, 3.83, 25.23], [0.88, 4.06, 6.51], [-6.09, 6.37, 6.51], [2.6, 2.6, 7.54], [-0.0, 0.0, 7.49], [3.92, 4.32, 8.39], [-9.14, 6.1, 8.39], [1.26, 3.45, 9.33], [-6.46, 6.97, 9.33], [-7.82, 5.21, 10.26], [0.0, 2.6, 10.27], [-6.01, 9.06, 11.24], [0.8, 1.36, 11.24], [-7.01, 6.55, 12.15], [1.81, 3.87, 12.15], [0.0, 0.0, 13.12], [2.6, 2.6, 13.12], [1.34, 1.81, 14.09], [-6.55, 8.61, 14.09], [-6.55, 6.01, 14.98], [1.34, 4.41, 14.98], [0.0, 2.6, 15.94], [-7.81, 5.21, 15.94], [-8.61, 6.47, 16.91], [3.4, 3.95, 16.91], [0.8, 3.95, 17.8], [-6.01, 6.47, 17.8], [2.6, 2.6, 18.77], [0.0, 0.0, 18.77], [3.95, 4.41, 19.74], [-9.16, 6.01, 19.74], [1.24, 3.4, 20.64], [-6.44, 7.01, 20.64], [-7.82, 5.22, 21.6], [-0.02, 2.6, 21.61], [-6.07, 9.02, 22.58], [0.85, 1.39, 22.59], [-7.01, 6.44, 23.47], [1.8, 3.98, 23.49], [-5.22, 10.4, 24.39], [-7.82, 7.81, 24.31], [1.25, 2.01, 25.33], [-6.48, 8.37, 25.35], [-4.33, 4.06, 6.51], [-0.88, 1.16, 6.51], [-2.61, 2.6, 7.54], [-0.0, 5.21, 7.49], [-1.29, 4.32, 8.39], [1.28, 6.1, 8.39], [-3.95, 3.45, 9.33], [-1.25, 1.76, 9.33], [2.6, 5.21, 10.26], [0.0, 7.81, 10.27], [-0.8, 3.85, 11.24], [0.8, 6.57, 11.24], [-1.81, 1.34, 12.15], [-3.4, 3.87, 12.15], [0.0, 5.21, 13.12], [-2.6, 2.6, 13.12], [1.34, 7.01, 14.09], [-1.34, 3.4, 14.09], [-1.34, 0.8, 14.98], [-3.87, 4.41, 14.98], [-5.21, 2.6, 15.94], [2.6, 5.21, 15.94], [1.81, 6.47, 16.91], [-1.81, 3.95, 16.91], [-4.41, 3.95, 17.8], [-0.8, 1.26, 17.8], [-2.6, 2.6, 18.77], [0.0, 5.21, 18.77], [-1.26, 4.41, 19.74], [1.26, 6.01, 19.74], [-4.02, 3.42, 20.64], [-1.25, 1.79, 20.62], [2.61, 5.19, 21.59], [-5.22, 2.6, 21.67], [-0.87, 3.84, 22.56], [0.98, 6.59, 22.57], [-1.7, 1.29, 23.44], [-3.67, 3.85, 23.36], [-0.15, 5.04, 24.44], [-2.86, 2.44, 24.2], [1.3, 6.66, 25.27], [-1.86, 3.43, 25.31], [-7.91, 6.18, 36.7], [-6.05, 5.85, 36.15], [1.89, 2.68, 36.01], [-6.61, 7.49, 35.03], [-8.86, 6.39, 34.21], [-7.0, 6.03, 33.47], [-5.73, 7.32, 33.13], [-7.6, 7.71, 32.35], [-6.08, 5.84, 31.57], [-7.94, 6.23, 30.77], [-6.68, 7.54, 30.44], [1.84, 2.69, 29.73], [-7.03, 6.06, 28.85], [-8.86, 6.43, 28.06], [-7.61, 7.75, 27.89], [-5.82, 7.44, 27.07], [-1.21, 1.72, 36.7], [0.65, 1.38, 36.15], [-1.83, 3.43, 36.01], [0.09, 3.03, 35.03], [-2.16, 1.92, 34.21], [-0.3, 1.56, 33.47], [0.96, 2.85, 33.13], [-0.91, 3.25, 32.35], [0.62, 1.39, 31.59], [-1.26, 1.78, 30.81], [0.0, 3.09, 30.46], [-1.89, 3.44, 29.71], [-0.36, 1.63, 28.93], [-2.17, 1.98, 28.0], [-0.88, 3.29, 27.88], [0.95, 2.88, 27.13], [-4.93, 2.46, 36.7], [-3.07, 2.13, 36.15], [-5.55, 4.17, 36.01], [-3.63, 3.77, 35.03], [-0.67, 7.87, 34.21], [-4.03, 2.3, 33.47], [-2.76, 3.6, 33.13], [-4.63, 3.99, 32.35], [-3.11, 2.13, 31.58], [-4.98, 2.52, 30.75], [-3.73, 3.82, 30.44], [-5.59, 4.18, 29.65], [-4.07, 2.37, 28.82], [-0.7, 7.92, 27.92], [-4.61, 4.02, 27.73], [-2.7, 3.71, 27.09], [-3.44, 8.41, 36.7], [-1.59, 8.08, 36.15], [-9.27, 4.91, 36.01], [-7.35, 4.52, 35.03], [-4.39, 8.62, 34.21], [-2.54, 8.26, 33.47], [-6.48, 4.34, 33.13], [-8.35, 4.74, 32.35], [-1.61, 8.09, 31.57], [-3.49, 8.47, 30.76], [-7.42, 4.55, 30.43], [-9.31, 4.94, 29.72], [-2.59, 8.3, 28.83], [-4.38, 8.67, 27.84], [-8.35, 4.76, 27.73], [-6.49, 4.43, 27.09], [3.25, 3.95, 36.7], [-5.31, 8.83, 36.15], [2.64, 5.66, 36.01], [4.56, 5.26, 35.03], [2.31, 4.15, 34.21], [-6.26, 9.0, 33.47], [-10.2, 5.08, 33.13], [3.56, 5.48, 32.35], [-5.33, 8.83, 31.58], [3.21, 4.01, 30.78], [4.48, 5.3, 30.45], [2.6, 5.7, 29.69], [-6.32, 9.06, 28.89], [2.31, 4.22, 27.88], [3.51, 5.52, 27.77], [-10.23, 5.2, 27.32], [-0.47, 4.69, 36.7], [1.39, 4.36, 36.15], [-1.08, 6.4, 36.01], [0.84, 6.0, 35.03], [-1.41, 4.9, 34.21], [0.44, 4.54, 33.47], [1.71, 5.83, 33.13], [-0.16, 6.23, 32.35], [1.36, 4.38, 31.58], [-0.51, 4.76, 30.76], [0.75, 6.06, 30.42], [-1.13, 6.42, 29.67], [0.43, 4.62, 28.83], [-1.39, 4.97, 27.93], [-0.21, 6.27, 27.71], [1.68, 5.93, 27.06], [-4.19, 5.44, 36.7], [-2.33, 5.1, 36.15], [-4.81, 7.15, 36.01], [-2.88, 6.75, 35.03], [-5.13, 5.64, 34.21], [-3.28, 5.28, 33.47], [-2.01, 6.57, 33.13], [-3.88, 6.97, 32.35], [-2.36, 5.12, 31.57], [-4.24, 5.49, 30.76], [-2.96, 6.79, 30.43], [-4.84, 7.17, 29.71], [-3.35, 5.33, 28.85], [-5.11, 5.71, 27.79], [-3.96, 7.01, 27.8], [-2.1, 6.6, 27.07]], "largest_force_eV_per_A": 0.049}, "run_times": ["structure search with the learned potential PET-MAD and D3 (238 atoms): 637 s on 16 vCPUs (AMD EPYC).", "r²SCAN+rVV10 potentials and edges of a bulk crystal in our DFT code (12 atoms): 6 s on 16 vCPUs (AMD EPYC).", "HSE06 band edges of a bulk crystal in our DFT code (12 atoms): 10 s on 16 vCPUs (AMD EPYC).", "r²SCAN+rVV10 relaxation of a slab in our DFT code, 3 runs (112 to 238 atoms): 51 to 434 s each on 16 vCPUs (AMD EPYC).", "r²SCAN+rVV10 single point of a slab in our DFT code (238 atoms): 584 s on 60 vCPUs (Intel Xeon).", "r²SCAN+rVV10 single point of a slab in our DFT code, 2 runs (112 to 126 atoms): 175 to 193 s each on 16 vCPUs (AMD EPYC)."]}